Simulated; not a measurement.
{"property": "ideal shear strength", "host": "TaAl3", "host_structure": "D0₂₂", "load": "shear on (0 0 1) along [0 1 0]", "hydrostatic_pressure_GPa": 4, "series": ["The ideal strength of D0₂₂ TaAl3 in shear on (0 0 1) along [0 1 0], by pressure"], "definition": "The crystal's (0 0 1) planes, whose normal is z, are sheared evenly towards [0 1 0], which is x, with its atoms and the other five stresses relaxed. The pressure, which is negative in tension, is applied first and kept. Strains are from that state, and stresses are beyond it. The ideal strength is the first peak of the true stress against the engineering strain, along a path that keeps the cell's periodicity and the symmetry that the load leaves. It is an upper bound for a crystal with no defects, and real ones usually fail far below it.", "method": "r²SCAN, PBEsol and RPBE each relaxed the crystal and followed its own path, in VASP 6.6.1 (a patched build), in a cell of 4 atoms with 3,087 k-points and Methfessel–Paxton smearing of 0.2 eV. All values are from plane waves to 600 eV and the PAW datasets Ta_sv_GW and Al. Stresses were corrected for the basis's Pulay stress. An optimiser of ours relaxed whatever the load's symmetry leaves free, until what was left should change the stress by about 1% or 0.02 GPa, though a point, even the peak, can be some 6% high where the crystal is about to give way. The highest point was then nudged, within that symmetry, and relaxed again more tightly. A fall of under 2% or 0.12 GPa isn't counted as a peak. The peak is the highest calculated point, so its strain can be off by half a step, and its stress can be about 2% low. The runs had no spin, and at the highest stress a start from parallel moments found no lower state. r²SCAN's path was tested near its highest stress, and further back if it was unstable there. The test took the phonons by finite displacements (Phonopy), at the 8 wavevectors of a supercell of 32 atoms with 128 k-points, and long waves in every direction from the elastic constants under that stress. It misses instabilities at other wavevectors, and any that has healed by that strain. Wavevectors are in the conventional cell's reciprocal vectors. There is no spin–orbit coupling, zero-point motion or temperature.", "known_errors": "Values of this sort haven't been checked against measurements. In a sample of cases, a finer k-mesh with less smearing moved most peaks by under 1%, but several metals' by up to 7%. Where a curve pauses, the mesh can also decide whether that pause counts as the first peak, and so change the value severalfold. Single points in a second code, our DFT code, on the same structures gave most peak stresses within 2%, and all over 1 GPa within 6%. A metal's first slope is less certain than its peak. ", "peak_stress_GPa": {"r2SCAN": 21.9, "PBEsol": 19.8, "RPBE": 18.1}, "agreement": "The methods span 3.8 GPa, or 19% of their mean size.", "strain_at_the_peak_percent": {"r2SCAN": 30.0, "PBEsol": 28.0, "RPBE": 28.0}, "how_the_path_ends": {"r2SCAN, PBEsol and RPBE": "The stress passes through a smooth peak."}, "earlier_instability": "In r²SCAN the path becomes unstable at about 21.8% strain and 20.2 GPa, which is 92% of its highest stress, by a soft phonon at q = (0.5, 0.5, 0). Beyond that the crystal would leave this path. It may fail there, or turn into a less symmetric form that carries more, which wasn't followed.", "unstrained_crystal": {"space_group": "I4/mmm (139)", "conventional_cell_to_which_the_indices_refer": {"r2SCAN": {"a_ang": 3.8, "c_ang": 8.419}, "PBEsol": {"a_ang": 3.796, "c_ang": 8.424}, "RPBE": {"a_ang": 3.844, "c_ang": 8.523}}, "structure_r2SCAN": {"cell_ang": [[1.9, 1.9, 4.209], [-1.9, -1.9, 4.209], [1.9, -1.9, -4.209]], "atoms_ang": ["Ta 0.000 0.000 0.000", "Al 0.000 0.000 4.209", "Al 1.900 0.000 2.105", "Al 0.000 -1.900 2.105"]}}, "path_r2SCAN": {"columns": ["strain_percent", "stress_GPa", "enthalpy_meV_per_atom", "volume_change_percent", "strain_along_z_percent", "the_Ta–Al_bond_that_stretches_most_ang"], "rows": ["0.0 | 0.0 | 0.0 | 0.0 | 0.0 | 2.835", "1.4 | 1.79 | 1.2 | 0.0 | 0.0 | 2.857", "3.5 | 4.43 | 7.4 | 0.1 | 0.1 | 2.892", "7.0 | 8.64 | 29.1 | 0.4 | 0.4 | 2.955", "10.5 | 12.4 | 63.9 | 1.0 | 1.0 | 3.026", "14.0 | 15.7 | 110.1 | 1.6 | 1.7 | 3.104", "17.5 | 18.2 | 165.0 | 2.5 | 2.5 | 3.189", "21.0 | 19.9 | 225.6 | 3.4 | 3.5 | 3.278", "24.5 | 21.1 | 289.6 | 4.5 | 4.6 | 3.372", "28.0 | 21.8 | 355.8 | 5.6 | 5.8 | 3.47", "30.0 | 21.9 | 392.8 | 6.2 | 6.4 | 3.526", "31.5 | 21.9 | 421.4 | 6.7 | 7.0 | 3.57", "32.4 | 21.6 | 435.0 | 6.8 | 7.2 | 3.599", "33.2 | 20.6 | 444.2 | 6.9 | 7.5 | 3.634"]}, "tests_of_stability_r2SCAN": {"columns": ["strain_percent", "lowest_phonon", "stiffness_of_the_softest_long_wave_GPa"], "rows": ["14.0 | 2.83 THz at q = (0.5, 0.5, 0) | 49.8", "21.0 | 0.92 THz at q = (0.5, 0.5, 0) | 21.2", "24.5 | 1.68i THz at q = (0.5, 0.5, 0) | 11.4"]}, "path_PBEsol_strain_percent_and_stress_GPa": "0.0 0.0; 1.4 1.68; 3.5 4.17; 7.0 8.1; 10.5 11.6; 14.0 14.6; 17.5 16.8; 21.0 18.3; 24.5 19.3; 28.0 19.8; 31.5 19.3", "path_RPBE_strain_percent_and_stress_GPa": "0.0 0.0; 1.4 1.54; 3.5 3.82; 7.0 7.43; 10.5 10.7; 14.0 13.3; 17.5 15.3; 21.0 16.7; 24.5 17.6; 28.0 18.1; 31.5 17.6", "at_the_highest_stress_r2SCAN": {"space_group": "C2/m (12)", "stresses_xx_yy_zz_yz_xz_xy_GPa_tension_positive": [0.01, 0.01, 0.0, 0.0, 21.9, 0.0], "bonds_in_the_cell_with_their_lengths_unstrained_and_here_ang": ["2 Ta–Al: 2.84 to 3.53", "2 Al–Al: 2.84 to 3.38", "4 Al–Al: 2.84 to 2.99", "2 Al–Al: 2.69 to 2.78", "4 Ta–Al: 2.84 to 2.90", "4 Ta–Al: 2.69 to 2.69", "2 Al–Al: 2.69 to 2.61", "2 Ta–Al: 2.84 to 2.63", "2 Al–Al: 2.84 to 2.62"], "structure": {"cell_ang": [[3.26, 1.802, 4.48], [-0.737, -1.802, 4.48], [0.737, -1.802, -4.48]], "atoms_ang": ["Ta 0.000 0.000 0.000", "Al 1.262 0.000 4.480", "Al 2.685 0.000 2.285", "Al 0.575 -1.802 2.195"]}}, "run_times": ["r²SCAN relaxation of the crystal, in VASP, 2 runs (4 atoms): 364 to 631 s each on 16 vCPUs (AMD EPYC).", "r²SCAN relaxations along the path, in VASP, 4 runs (4 atoms): 1,215 to 1,358 s each on 16 vCPUs (AMD EPYC).", "r²SCAN single point at the peak, and a trial of moments, in VASP (4 atoms): 728 s on 16 vCPUs (AMD EPYC).", "r²SCAN phonons and stiffness of the unstrained crystal, in VASP (32 atoms): 1,838 s on 32 vCPUs (Intel Xeon).", "r²SCAN phonons and stiffness of the strained crystal, in VASP, 3 runs (32 atoms): 4,567 to 5,883 s each on 32 vCPUs (AMD EPYC).", "PBEsol relaxation of the crystal, in VASP (4 atoms): 95 s on 16 vCPUs (AMD EPYC).", "PBEsol relaxations along the path, in VASP (4 atoms): 1,176 s on 16 vCPUs (Intel Xeon).", "RPBE relaxation of the crystal, in VASP (4 atoms): 91 s on 16 vCPUs (AMD EPYC).", "RPBE relaxations along the path, in VASP, 2 runs (4 atoms): 340 to 1,336 s each on 16 vCPUs (AMD EPYC)."]}